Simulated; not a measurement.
{"material": "amorphous Ge₃₂Se₆₈", "family": "chalcogenide glasses", "design": {"Ge": 32, "As": 0, "Sb": 0, "Si": 0, "Ga": 0, "chalcogens": {"Se": 100}}, "nominal_atomic_percent": {"Ge": 32, "Se": 68.0}, "method": "One small cell of this glass, which a learned potential quenched from the melt. r²SCAN-D3 in the DFT code relaxed the atoms without spin, in a cell whose volume the potential had set, and HSE06 was run on the result. A gap lies between a cell's highest filled and lowest empty levels at Γ. The gap without tail states leaves about four orbitals per hundred atoms out of each band. The formation energy is from the elements' crystals, with no correction. The quench is many orders of magnitude faster than any real melt's, and the glass has no hydrogen or pores, so a deposited film may be denser or lighter. This composition may crystallise or unmix when it is really melted. In tests r²SCAN-D3 lowered the potential's resting cells by 20 to 75 meV/atom, so the potential's structures are approximate.", "check_against_measurements": "None of these values has been checked against measurements.", "atoms_in_the_cell": {"Ge": 25, "Se": 54}, "shows_crystalline_order": false, "formation_energy_ev_per_atom": -0.192, "r2scan_gap_ev": 1.446, "r2scan_gap_without_tail_states_ev": 2.014, "hse06_gap_ev": 2.059, "hse06_gap_without_tail_states_ev": 2.63, "relaxation": {"converged": true, "steps": 17, "energy_change_ev": -2.359, "largest_force_left_ev_per_angstrom": 0.045}, "structure_from_the_learned_potential": {"cubic_cell_side_angstrom": 13.749, "positions_angstrom": {"Ge": [[11.084, 8.298, 4.585], [3.353, 3.595, 8.093], [7.998, 3.159, 10.424], [4.747, 0.639, 1.545], [1.75, 0.536, 0.546], [0.308, 6.121, 13.45], [6.669, 5.111, 7.722], [11.815, 11.862, 2.672], [0.05, 3.472, 2.374], [4.807, 7.603, 1.566], [3.708, 0.083, 7.503], [1.806, 11.618, 6.434], [13.055, 11.534, 13.505], [7.821, 0.147, 10.278], [8.778, 6.767, 6.091], [13.59, 3.971, 8.191], [3.034, 5.116, 1.535], [7.952, 1.182, 3.08], [7.003, 12.338, 7.292], [10.971, 1.584, 3.772], [0.042, 8.516, 11.484], [11.633, 2.258, 9.917], [9.118, 10.424, 6.01], [1.601, 6.899, 8.52], [1.02, 8.867, 5.576]], "Se": [[1.667, 8.92, 9.792], [12.189, 10.244, 11.673], [2.809, 13.329, 2.455], [12.787, 5.515, 1.579], [10.326, 8.5, 6.998], [2.684, 7.256, 2.589], [13.579, 10.41, 6.957], [1.278, 8.294, 13.495], [11.104, 12.656, 0.571], [2.436, 10.446, 4.484], [5.845, 2.261, 2.919], [6.393, 12.157, 9.594], [9.781, 1.863, 1.702], [8.285, 1.72, 8.544], [6.337, 12.77, 0.805], [2.081, 4.62, 13.15], [6.979, 9.383, 13.077], [4.682, 8.921, 13.327], [1.519, 3.523, 6.591], [12.39, 13.464, 4.292], [6.56, 5.025, 10.093], [3.64, 1.581, 9.353], [5.361, 5.339, 1.12], [10.081, 10.35, 3.703], [5.736, 0.291, 6.231], [10.181, 3.615, 11.279], [3.002, 5.346, 9.671], [5.149, 3.745, 6.537], [11.574, 13.61, 9.966], [13.33, 7.687, 4.113], [0.097, 3.033, 10.369], [6.418, 8.678, 2.914], [13.645, 10.592, 1.863], [6.524, 7.224, 6.643], [13.427, 1.698, 0.848], [9.416, 12.416, 7.206], [1.755, 0.201, 6.117], [9.614, 6.57, 3.896], [2.671, 7.395, 6.47], [2.342, 3.481, 3.087], [3.674, 1.669, 13.438], [6.743, 10.348, 6.026], [8.002, 8.383, 1.171], [3.418, 11.552, 8.166], [12.707, 6.393, 11.531], [7.568, 12.594, 2.812], [6.822, 1.641, 11.826], [8.953, 4.696, 7.188], [13.101, 6.295, 8.041], [1.132, 12.741, 12.572], [9.015, 1.629, 5.156], [9.778, 13.057, 11.363], [11.627, 2.783, 7.585], [12.449, 3.35, 4.356]]}}, "structure_relaxed_by_dft": {"cubic_cell_side_angstrom": 13.749, "positions_angstrom": {"Ge": [[11.036, 8.573, 4.897], [3.533, 3.959, 8.142], [8.129, 2.944, 10.589], [4.704, 0.36, 1.349], [1.718, 0.338, 0.341], [0.821, 6.165, 13.487], [6.971, 5.259, 8.21], [11.778, 11.674, 2.601], [0.329, 3.422, 2.216], [5.207, 7.542, 1.441], [3.301, 0.46, 7.65], [1.4, 12.066, 6.557], [12.855, 11.308, 13.502], [7.733, 13.737, 10.307], [9.105, 6.924, 6.724], [13.726, 3.783, 8.122], [3.457, 5.063, 1.63], [8.024, 1.082, 2.815], [6.227, 12.378, 7.357], [11.028, 1.58, 3.449], [0.106, 8.419, 11.579], [11.674, 2.048, 9.651], [7.727, 10.107, 5.883], [1.496, 7.014, 8.489], [0.761, 9.242, 5.699]], "Se": [[1.314, 9.033, 9.668], [12.017, 9.883, 11.812], [2.685, 13.322, 2.364], [13.326, 5.591, 1.657], [10.644, 8.662, 7.265], [3.066, 7.278, 2.447], [13.208, 10.749, 7.012], [1.556, 8.432, 13.45], [10.922, 12.43, 0.516], [2.061, 10.872, 4.592], [5.862, 2.061, 2.586], [5.949, 12.291, 9.748], [9.811, 1.824, 1.407], [8.112, 1.627, 8.624], [6.309, 12.452, 0.77], [2.64, 4.719, 13.184], [7.405, 9.239, 12.944], [5.164, 8.404, 12.948], [1.781, 3.815, 6.558], [12.52, 13.522, 3.885], [6.694, 4.853, 10.521], [3.635, 1.982, 9.445], [5.811, 5.226, 1.434], [10.087, 10.408, 3.72], [5.22, 0.47, 6.263], [10.411, 3.414, 11.126], [3.15, 5.745, 9.654], [5.41, 4.242, 6.733], [11.292, 13.456, 9.343], [13.2, 7.811, 4.37], [0.169, 2.689, 10.224], [6.807, 8.776, 2.682], [13.559, 10.33, 1.789], [7.02, 7.57, 7.659], [13.621, 1.846, 0.506], [8.491, 12.22, 6.776], [1.359, 0.664, 6.263], [9.585, 6.754, 4.415], [2.513, 7.889, 6.559], [2.57, 3.391, 3.061], [3.724, 1.149, 13.08], [5.391, 10.422, 6.414], [8.31, 8.099, 0.998], [2.82, 12.049, 8.49], [13.18, 6.154, 11.588], [7.559, 12.489, 2.746], [7.169, 1.42, 12.142], [9.158, 4.688, 7.5], [13.084, 6.069, 8.16], [0.842, 12.572, 12.459], [9.103, 1.606, 4.866], [9.833, 12.713, 10.968], [11.855, 2.567, 7.329], [12.542, 3.324, 4.061]]}}, "run_times": ["a learned potential's quench at 0.5 K/ps in LAMMPS, 4 melts to a run, 4 runs (400 atoms): 5,728 to 5,819 s each on 4 vCPUs (AMD EPYC).", "a learned potential's quench of 6 small cells in LAMMPS (81 atoms): 313 s on 4 vCPUs (AMD EPYC).", "r²SCAN-D3 relaxation, 6 runs (79 to 81 atoms): 140 to 628 s each on 16 vCPUs (AMD EPYC).", "r²SCAN-D3 single point, 6 runs (79 to 81 atoms): 11 to 25 s each on 16 vCPUs (AMD EPYC, Intel Xeon).", "HSE06 single point, 6 runs (79 to 81 atoms): 33 to 54 s each on 16 vCPUs (AMD EPYC, Intel Xeon)."]}